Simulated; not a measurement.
{"property": "segregation of a dopant, solute or vacancy to a planar fault", "host": "Ru", "host_structure": "hcp", "fault": "top of the slip by 1/3[1 -1 0 0] on (0 0 0 1)", "guest": "Li on a site of Ru", "series": ["Guests on sites of Ru at the top of the slip by 1/3[1 -1 0 0] on (0 0 0 1) in hcp Ru"], "definition": "A segregation energy is that of the cell with the guest at a site, less that with it at the reference, 9.7 Å from the fault's middle. A negative one means that the fault binds the guest. The crystal has slipped by 0.56 of the vector, where its energy is highest, so a negative one lowers the barrier to slip.", "method": "r²SCAN, with plane waves and PAW, in a fixed periodic cell of 120 sites, in which the faults lie 21 Å apart and the guest 9.4 Å from its images. The learned potential PET-MAD, which knows no charge, relaxed 15 starts, with the guest or its neighbours pushed off each site. r²SCAN relaxed every atom, from each ideal site, keeping each start's symmetry, with each atomic plane's centre held sideways. The plane waves faded out smoothly about a cutoff of 450 eV, with Gaussian smearing of 0.2 eV, and energies are taken to zero width. It was relaxed on 4×4×1 k-points, and its energy is on 7×7×2. The DFT code's search for lower electronic states ran on each final structure, on the coarser mesh, and included magnetic ones. PBEsol and RPBE repeated the main sites as single points on r²SCAN's structures, at 360 and 360 eV. The structures were scaled by 0.996 for PBEsol and 1.011 for RPBE, which brings the pure host to that functional's own volume. There is no spin–orbit coupling, and no vibration or temperature. Neighbours are listed out to 3.22 Å, or to 1.22 times the nearest one's distance if that is more.", "known_errors": "These segregation energies haven't been checked against measurements. Wider or longer cells, or denser k-meshes, moved the energies of ten substitutional solutes in nonmagnetic elemental metals by 0.005 eV (5%) on average, and at most by 0.02. Larger cells weren't tried in compounds. A search with three times the starts and no symmetry changed one of 13 cases drawn at random, none of them an interstitial, by over 0.01 eV. That was Ni in TiN, by 0.06, which can leave its site in several directions. A metal's expansion is an estimate, corrected by the finer mesh's stress and a guessed stiffness, and can differ by 0.05 Å from its relaxed structure's.", "doubts": ["Some of these results are doubtful; see the notes after them."], "segregation_energy_on_the_site_nearest_the_fault's_middle_eV": {"r2SCAN": -0.576, "PBEsol": -0.573, "RPBE": -0.536}, "agreement": "The methods agree on the sign. They span 0.04, or 7% of their mean size.", "sites": [{"height_ang": -1.15, "segregation_energy_eV": {"r2SCAN": -0.576, "PBEsol": -0.573, "RPBE": -0.536}, "r2SCAN": {"without_the_guest": {"neighbours_ang": "3 Ru at 2.618, 2 Ru at 2.673, 6 Ru at 2.704, 1 Ru at 3.219", "bader_charge_e": -0.02}, "neighbours_ang": "2 Ru at 2.615, 2 Ru at 2.677, 1 Ru at 2.696, 4 Ru at 2.732, 2 Ru at 2.759, 1 Ru at 3.167", "move_off_the_site_ang": 0.08, "bader_charge_e": 0.84, "segregation_on_the_coarser_mesh_eV": -0.528}}, {"height_ang": -3.25, "segregation_energy_eV": {"r2SCAN": 0.061, "PBEsol": 0.068, "RPBE": 0.062}, "r2SCAN": {"without_the_guest": {"neighbours_ang": "3 Ru at 2.618, 3 Ru at 2.633, 6 Ru at 2.704", "bader_charge_e": 0.02}, "neighbours_ang": "1 Ru at 2.617, 2 Ru at 2.630, 2 Ru at 2.642, 1 Ru at 2.658, 2 Ru at 2.668, 2 Ru at 2.699, 2 Ru at 2.736", "move_off_the_site_ang": 0.04, "bader_charge_e": 0.83, "segregation_on_the_coarser_mesh_eV": 0.092}}, {"height_ang": -5.37, "segregation_energy_eV": {"r2SCAN": 0.034}, "r2SCAN": {"without_the_guest": {"neighbours_ang": "3 Ru at 2.633, 3 Ru at 2.654, 6 Ru at 2.704", "bader_charge_e": 0.0}, "neighbours_ang": "3 Ru at 2.650, 3 Ru at 2.658, 2 Ru at 2.704, 4 Ru at 2.713", "move_off_the_site_ang": 0.03, "bader_charge_e": 0.83, "segregation_on_the_coarser_mesh_eV": 0.071}}, {"height_ang": -7.52, "segregation_energy_eV": {"r2SCAN": -0.088}, "r2SCAN": {"without_the_guest": {"neighbours_ang": "3 Ru at 2.643, 3 Ru at 2.654, 6 Ru at 2.704", "bader_charge_e": -0.01}, "neighbours_ang": "5 Ru at 2.661, 1 Ru at 2.666, 6 Ru at 2.713", "move_off_the_site_ang": 0.0, "bader_charge_e": 0.83, "segregation_on_the_coarser_mesh_eV": -0.087}}, {"height_ang": 9.65, "role": "the reference", "stands_at_eV": 0.0, "r2SCAN": {"without_the_guest": {"neighbours_ang": "3 Ru at 2.636, 3 Ru at 2.643, 6 Ru at 2.704", "bader_charge_e": 0.0}, "neighbours_ang": "6 Ru at 2.656, 6 Ru at 2.706", "move_off_the_site_ang": 0.01, "bader_charge_e": 0.83}}], "change_in_the_fault's_energy_for_each_percent_of_those_sites_mJ_per_m2": {"about": "It's an estimate for dilute guests spread at random, with no segregation. One part sums the energies on the 6 atomic planes of Ru nearest the fault, and is uncertain by about 13.4, from the reference alone. The other is from the fault's own stress, as each per cent changes the lattice by −0.032%, taken as alike along all axes.", "r2SCAN": -24.6, "its_parts": {"from_the_sites": -24.3, "from_the_lattice": -0.3}}, "relaxation_volume_at_the_reference_from_the_cell's_pressure_r2SCAN_ang3": -1.3, "clean_fault_r2SCAN": {"energy_mJ_per_m2": 1026, "expansion_along_the_normal_ang": 0.11, "volume_for_each_site_ang3": 13.57}, "perfect_crystal_r2SCAN": {"space_group": "P6_3/mmc (194)", "unstrained_cell_to_which_the_indices_refer": {"a_ang": 2.704, "b_ang": 2.704, "c_ang": 4.263, "alpha": 90.0, "beta": 90.0, "gamma": 120.0}, "bulk_modulus_at_fixed_shape_and_sites_GPa": 338}, "structures_r2SCAN": {"about": "The atoms are those nearest the guest, in Å from it, with z along the fault's normal.", "cell_ang": [[8.113, -4.684, 0.0], [0.0, 9.368, 0.0], [0.0, 0.874, 21.427]], "at_a_height_of_-1.15_ang": ["Li 0.000 0.000 0.000", "Ru -1.376 0.087 2.222", "Ru 1.376 0.087 2.222", "Ru -1.337 -0.789 -2.181", "Ru 1.337 -0.789 -2.181", "Ru 0.000 1.548 -2.208", "Ru -1.364 -2.366 -0.048", "Ru 1.364 -2.366 -0.048", "Ru 1.377 2.361 -0.061", "Ru -1.377 2.361 -0.061", "Ru 2.757 -0.029 -0.093", "Ru -2.757 -0.029 -0.093", "Ru 0.000 -2.266 2.212", "Ru 0.000 2.389 2.189", "Ru 2.686 1.537 -2.170", "Ru -2.686 1.537 -2.170", "Ru 0.000 -3.123 -2.171", "Ru -2.706 -2.255 2.231", "Ru 2.706 -2.255 2.231", "Ru 2.704 2.412 2.223", "Ru -2.704 2.412 2.223", "Ru 0.000 -0.012 -4.289", "Ru 0.000 0.859 4.312", "Ru 0.000 4.659 -0.094", "Ru 4.049 2.318 -0.079", "Ru -1.353 3.891 -2.192", "Ru -4.049 2.318 -0.079", "Ru -2.705 -3.135 -2.189", "Ru 2.705 -3.135 -2.189", "Ru -1.348 -1.482 4.328"], "at_the_reference": ["Li 0.000 0.000 0.000", "Ru 1.347 0.775 -2.151", "Ru 0.000 -1.557 -2.150", "Ru -1.347 0.775 -2.151", "Ru 1.343 0.774 2.160", "Ru 0.000 -1.551 2.159", "Ru -1.343 0.774 2.160", "Ru 1.351 2.343 0.009", "Ru -1.351 2.343 0.009", "Ru 2.707 -0.003 0.010", "Ru -1.355 -2.344 0.011", "Ru 1.355 -2.344 0.011", "Ru -2.707 -0.003 0.010", "Ru -2.695 -1.556 -2.110", "Ru 2.695 -1.556 -2.110", "Ru 0.000 3.113 -2.111", "Ru 0.000 3.110 2.121", "Ru -2.694 -1.556 2.122", "Ru 2.694 -1.556 2.122", "Ru 0.000 -0.002 4.250", "Ru 0.000 -0.002 -4.251", "Ru 4.056 0.781 -2.122", "Ru -4.056 0.781 -2.122", "Ru -2.706 3.122 -2.121", "Ru -1.351 -3.906 -2.122", "Ru 1.351 -3.906 -2.122", "Ru 2.707 3.123 2.133", "Ru -2.707 3.123 2.133", "Ru 1.352 -3.908 2.134", "Ru 4.055 2.340 0.011"]}, "notes_on_the_results": {"doubts": ["The two farthest sites differ by 0.088 eV, or 15% of the largest energy near the fault, so the reference is that uncertain."]}, "run_times": ["r²SCAN relaxation of the perfect crystal, in the DFT code (2 atoms): 19 s on 8 vCPUs (AMD EPYC).", "r²SCAN single points of the perfect crystal, in the DFT code (10 atoms): 38 s on 8 vCPUs (AMD EPYC).", "r²SCAN relaxations and single points along a slip, in the DFT code, 2 runs (10 atoms): 110 to 1,107 s each on 16 vCPUs (AMD EPYC).", "a search of a guest's sites and forms on the learned potential PET-MAD (120 atoms): 67 s on 16 vCPUs (AMD EPYC).", "r²SCAN runs of the wide cell without a guest, in the DFT code, 2 runs (120 atoms): 196 to 1,197 s each on 16 vCPUs (AMD EPYC, Intel Xeon).", "r²SCAN relaxation and single point of a guest at one site, in the DFT code, 5 runs (120 atoms): 1,992 to 2,374 s each on 16 vCPUs (AMD EPYC).", "PBEsol search for the perfect crystal's volume, in the DFT code (2 atoms): 7 s on 8 vCPUs (AMD EPYC).", "PBEsol single points on r²SCAN's structures, in the DFT code, 3 runs (120 atoms): 905 to 1,032 s each on 16 vCPUs (AMD EPYC).", "RPBE search for the perfect crystal's volume, in the DFT code (2 atoms): 9 s on 8 vCPUs (AMD EPYC).", "RPBE single points on r²SCAN's structures, in the DFT code, 3 runs (120 atoms): 871 to 1,012 s each on 16 vCPUs (AMD EPYC)."]}